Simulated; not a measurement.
{"property": "local vibrational modes of a defect", "host": "monoclinic HfO₂", "formula": "HfO2", "defect": "In on a site of Hf paired with an interstitial H", "symbol": "In_Hf–H_i", "charge": "0", "space_group_of_the_host": "P2_1/c", "series": ["Local modes of an interstitial H paired with another defect, in monoclinic HfO₂", "Local modes of In_Hf–H_i in monoclinic HfO₂, by charge", "Local modes of In_Hf–H_i(0) across hosts"], "method": "Every value is calculated by DFT, and not measured, in the plane-wave PAW program VASP 6.6.1, and is in the meta-GGA r²SCAN unless it's under another method's name. The cell has 96 sites, on the lattice of r²SCAN in our DFT code, with one mean-value k-point, a cutoff of 500 eV and the PAW files H_GW, Hf_sv_GW, In_d and O_GW_new. Each run began with a rough one in PBEsol. The form and spin that it starts from were the lowest at this charge in HSE06, in a search of many sites, shapes and spins in our DFT code, on an earlier build, in which this charge is stable for some Fermi levels. That leaves out states whose carrier spreads into the host's bands. Such a search misses a lower form in about 4% of cases. r²SCAN relaxed that start, and moved the light atom (H#1) by ±0.02 Å along three axes. The other force constants began as the perfect supercell's in r²SCAN, with guessed springs for new bonds. Those that a local mode needs were then calculated, by further moves along it, until at least 95% of it lay along calculated moves. That analysis is by our own code. To compare methods, the screened hybrid HSE06 and the GGAs PBEsol and RPBE were each set to relax the defect in that cell, and to move it there along the highest of those modes, up to three (only the highest of a degenerate set), allowing for a small change in their shape. All keep that one lattice. Each method's own would change its values. A stretch's anharmonic levels solve Schrödinger's equation on r²SCAN's curve along that mode alone. That leaves out its coupling to bends, rotation and the neighbours' own motion, which matters most for H between two atoms or in a strong hydrogen bond. There is no dispersion term, spin–orbit coupling, temperature or zero-point expansion of the lattice.", "lab_check": "For modes of H, r²SCAN passed a check against 43 measured lines, mostly stretches, in Si, Ge, III–V and II–VI compounds and oxides. Taking the anharmonic fundamental where one is given, it was 3.3% off on average and 12% at worst, and its changes between defects in one host were 15% off, with the right sign in all 61 that were over 3%. Ten of those stretches have only a harmonic value, which was 5% too high on average. With the same anharmonic shifts, HSE06 was about 4% off (mostly too high), PBEsol 6% (mostly too low) and RPBE 3%. Over both H and heavier atoms, 45 isotope shifts were 4.6% off. Most of the measured lines were read in abstracts, reviews and tables, and no mode in a gap of the host's bands was among them.", "known_error": "In 95 defects in oxides, nitrides and other crystals with wide gaps, a cell of about twice this size changed local modes by 0.5% on average and 2.6% at most, but for one that relaxed otherwise. A 2×2×2 k-mesh changed those of about 120 defects by 0.2% on average and 3% at most. Harder PAW files at 950 eV changed 115 defects' modes by 0.5% on average and 7% at most. Moving every atom changed three defects' by at most 0.2%. A mode near a band's edge can count as local in one cell and not in another, and one can be missed if it's weakly localised, above all in a gap, or if it lies mostly on a displaced neighbour. Under 1,000 cm⁻¹ HSE06's values, which come from its forces, are now and then rough. ", "definitions": "A local mode here lies outside the perfect crystal's phonon bands (over 1% above their top, or in a gap and 2.5% clear of them), and has at least 30% of its kinetic energy on the light atoms and their neighbours. The defect's other atoms may have modes of their own, which are given apart, and only where they were calculated and lie over 2% above the bands. The point group is that of the atoms within about 3 Å of the defect, to 0.05 Å. Modes that it makes degenerate are given as one, at their mean, since the cell's shape and its k-points can split them, and can lower the point group too. Wavenumbers are harmonic unless they're called anharmonic, and are for each element's commonest isotope. Whether a mode shows in infrared absorption or Raman scattering isn't calculated. A light atom's force constants and own wavenumbers are with every other atom held, along its three principal axes, and aren't lines of a spectrum. Its quartiles are those of the wavenumbers among which its kinetic energy along that axis is shared once all atoms move. Inside the host's bands these are rough, since they rest mostly on the perfect crystal's force constants, and are no sharp lines. A small v is a vacancy.", "structure_in_r²SCAN": {"shape": "One H lies between the sites, with 1 O at 0.97 Å. One In lies on a 7-fold site of Hf, with 7 O at 2.09 to 2.37 Å and 1 H at 2.59 Å. Those two atoms are 2.59 Å apart.", "point_group": "C1", "atoms_Å": {"H#1": "0.000 0.000 0.000", "O#2": "0.411 -0.704 -0.534", "Hf#3": "2.335 0.267 -0.371", "In#4": "-0.743 -2.483 0.108", "O#5": "1.008 1.685 0.348"}, "largest_force_left_eV/Å": 0.005}, "electrons_in_r²SCAN": {"net_spin_μB": 0, "least_gap_within_one_spin_at_the_k_point_eV": 4.78, "energies_of_other_net_spins_above_it_unrelaxed_eV": {"2 μB": 4.8}}, "top_of_the_host's_phonon_bands_in_r²SCAN": "820 cm⁻¹, from the force constants of a perfect cell of 144 sites. Those lack the long-range field of the longest longitudinal optical waves, which may lie higher, or in a gap. Without that field a gap among the optical bands can also close, and a mode in it then isn't listed.", "local_modes": [{"r²SCAN_wavenumber_cm⁻¹": 3573, "degeneracy": 1, "lies": "336% above the host's phonon bands", "motion": "It mainly stretches O#2–H#1.", "shares_of_its_kinetic_energy": {"H#1": 0.94, "O#2": 0.06}, "moves_for_a_longest_of_1": {"H#1": "-0.45 0.70 0.55", "O#2": "0.03 -0.04 -0.03"}, "changes_of_bonds_with_those_moves": {"H#1–O#2": 1.06, "H#1–Hf#3": 0.45}, "isotopes_in_r²SCAN": [{"change": "D in place of H at H#1", "wavenumber_cm⁻¹": 2598, "shift_cm⁻¹": -975.1, "ratio_of_H's_to_D's": 1.375}, {"change": "¹⁸O in place of ¹⁶O at O#2", "wavenumber_cm⁻¹": 3562, "shift_cm⁻¹": -11.2}], "anharmonic_in_r²SCAN": {"fundamental_cm⁻¹": 3393, "change_from_the_harmonic_%": -5.0, "first_overtone_cm⁻¹": 6599, "fundamental_with_D_cm⁻¹": 2504, "ratio_of_H's_to_D's": 1.355, "change_in_O#2–H#1_in_Å_and_energy_in_eV": ["-0.254 2.897", "-0.127 0.495", "0.000 0.000", "0.127 0.268", "0.254 0.818", "0.381 1.419", "0.508 1.968"], "notes": ["Of the terms that are left out, the neighbours' giving way to its mean pull would by itself lower it by roughly 1%."]}, "by_method_cm⁻¹": {"r²SCAN": 3573, "HSE06": 3642, "PBEsol": 3370, "RPBE": 3500}, "methods'_range_as_%_of_their_mean": 7.7}, {"r²SCAN_wavenumber_cm⁻¹": 939, "degeneracy": 1, "lies": "14% above the host's phonon bands", "motion": "H#1 moves across its bond to O#2: a bend, or wag.", "shares_of_its_kinetic_energy": {"H#1": 0.9, "O#2": 0.06}, "moves_for_a_longest_of_1": {"H#1": "-0.86 -0.52 -0.01", "O#2": "0.04 0.05 0.01"}, "changes_of_bonds_with_those_moves": {"H#1–Hf#3": 0.9}, "isotopes_in_r²SCAN": [{"change": "D in place of H at H#1", "no_value": "It then mixes with other modes, or no longer counts as local."}, {"change": "¹⁸O in place of ¹⁶O at O#2", "wavenumber_cm⁻¹": 936, "shift_cm⁻¹": -3.0}], "by_method_cm⁻¹": {"r²SCAN": 939, "HSE06": 963, "PBEsol": 898, "RPBE": 902}, "methods'_range_as_%_of_their_mean": 7.0}], "light_atoms_in_r²SCAN": [{"atom": "H#1", "neighbours_Å": {"O#2": 0.974, "Hf#3": 2.38}, "angle_between_them_°": 65, "nearest_N_O_or_F_that_it_faces": "O#5, at 1.99 Å from it and 2.62 Å from O#2, with an angle of 120° at the H", "principal_axes": [{"axis": "-0.45 0.70 0.56", "force_constant_eV/Å²": 44.7, "own_wavenumber_cm⁻¹": 3472, "quartiles_cm⁻¹": [3570, 3570, 3570]}, {"axis": "0.85 0.52 0.04", "force_constant_eV/Å²": 3.05, "own_wavenumber_cm⁻¹": 908, "quartiles_cm⁻¹": [940, 940, 940]}, {"axis": "0.27 -0.49 0.83", "force_constant_eV/Å²": 2.0, "own_wavenumber_cm⁻¹": 735, "quartiles_cm⁻¹": [750, 760, 790]}], "harmonic_zero_point_energy_saved_by_D_meV": 90}], "bonds_by_method_Å": {"H#1–O#2": {"r²SCAN": 0.974, "HSE06": 0.971, "PBEsol": 0.992, "RPBE": 0.98}, "H#1···O#5": {"r²SCAN": 1.995, "HSE06": 1.985, "PBEsol": 1.941, "RPBE": 1.989}}, "host_crystal": {"primitive_cell_Å": ["5.1136 0.0000 -0.0068", "0.0000 5.1816 0.0000", "-0.8647 0.0000 5.2237"], "supercell_matrices": {"96 sites": [[0, 0, -2], [2, 0, 1], [-1, -2, 0]]}}, "run_times": ["r²SCAN relaxation, force constants and local modes, in VASP, in the small cell (97 atoms): 3,235 s on 16 vCPUs (AMD EPYC).", "HSE06 relaxation and displacements, in VASP, in the small cell (97 atoms): 2,837 s on 32 vCPUs (AMD EPYC).", "PBEsol relaxation and displacements, in VASP, in the small cell (97 atoms): 525 s on 16 vCPUs (AMD EPYC).", "RPBE relaxation and displacements, in VASP, in the small cell (97 atoms): 1,040 s on 16 vCPUs (Intel Xeon).", "r²SCAN single point at another spin, in VASP, in the small cell (97 atoms): 217 s on 32 vCPUs (AMD EPYC)."]}